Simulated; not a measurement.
{"formula": "CdSb2", "space_group": "Pna2_1", "property": "spontaneous polarisation and its reversal", "method": {"name": "r²SCAN+rVV10, with a search for a non-polar structure from which the Berry phase could be followed, at 0 K", "program": "The DFT code, with our own scripts for that search", "known_error": "The error of these figures isn't known, since our tests against measurement counted no such run."}, "notes": ["Of six far references that were found, DFT was given only the one that a learned potential, PET-OMat, chose after relaxing each itself. No value here is the potential's.", "References were sought only in the crystal's primitive cell. An antipolar order that needs a larger cell wasn't tried, and could lie far lower, even below the crystal.", "The search can miss a real ferroelectric, as in our tests it did NaNO₂, which reverses by turning its groups.", "The values leave out spin–orbit coupling.", "The remaining notes are on the crystal's structure and ground state.", "Without spin–orbit coupling, a narrow gap in r²SCAN+rVV10 of a compound of Sb, Te, Hg or Tl can be too wide as well as too narrow."], "caution": "Some of these results are doubtful; see the notes after them.", "values": {"spontaneous_polarisation_μC_per_cm2": null, "switching_barrier_upper_bound_meV_per_atom": null, "polar_well_depth_upper_bound_meV_per_atom": null, "ideal_switching_field_upper_bound_MV_per_cm": null}, "structure": {"cell": {"a": 11.131, "b": 6.187, "c": 6.156}, "sites": [["Cd", "4a", 0.1482, 0.1068, 0], ["Sb", "4a", 0.0036, 0.7591, 0.1597], ["Sb", "4a", 0.142, 0.423, 0.3297]], "relaxed_in": "r²SCAN+rVV10", "starting_structure": "a guess, made by putting other elements into another crystal's structure, and relaxing or resizing it with learned potentials"}, "ground_state": {"method": "r²SCAN+rVV10", "program": "dft", "energy_above_hull_meV_per_atom": 38, "magnetic_order": "none"}, "notes_on_the_results": {"notes": ["This run failed a check, so its figures are only in these notes, as calculated, and aren't given as values. The non-polar structure that was found is so distant that, without a firm path to it, it says little of the polar well.", "No polarisation or barrier is given. The reference is a non-polar structure halfway to the reversed crystal, but it has no gap, or one under 0.15 eV, in r²SCAN+rVV10 (whose gaps are usually too narrow). Each atom is taken straight to a nearby place of its kind in the reversed copy, so routes on which a group turns far, and most on which layers slide, aren't tried.", "Relaxed with its symmetry held, the reference has space group Pnma, and came out 141 meV per atom above the crystal.", "With its own axes and origin, it has a = 8.287 Å, b = 6.593 Å and c = 6.437 Å, with Cd at 4c (0.0984, 0.25, 0.0853) and Sb at 8d (0.1151, 0.0157, 0.6641).", "The search found only far references, which take a large shear, or a shift of over 1.2 Å for some atom or 0.56 Å as a root mean square. A real crystal may well not switch by so long a route.", "The remaining notes are on the crystal's structure and ground state.", "Another structure of this formula, one built by analogy with a form of CdAs₂, in space group I4_122, lies 18 meV per atom below the crystal."]}, "run_times": {"this_property": ["The learned potential PET-OMat, screening of polarisation-switching paths (12 atoms, 6 paths): 23 s on 4 vCPUs (Intel Xeon).", "r²SCAN+rVV10 relaxation, 3 runs (12 atoms): from 24 s (240 k-points, 6 steps) to 28 s (48 k-points, 20 steps) on 16 vCPUs (AMD EPYC), summing to 77 s.", "r²SCAN+rVV10 single point (12 atoms, 240 k-points): 20 s on 16 vCPUs (Intel Xeon).", "Together these used 27 vCPU-minutes."]}}